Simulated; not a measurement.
{"formula": "Ba2PN3", "space_group": "P-1", "property": "infrared spectrum", "method": {"name": "r²SCAN, from the harmonic vibrations at Γ and the Born charges", "program": "dft", "known_error": "In our tests of r²SCAN on 200 measured infrared and Raman lines of 41 crystals, half of the frequencies were within 1.6% and nine in ten within 7%, soft ones worst, but no intensity was compared with a measurement."}, "notes": ["By symmetry, the optical modes are 18Ag, seen in Raman spectra alone; and 15Au, seen in infrared spectra alone.", "Only a few kinds of bond are examined in naming a mode's motion, so it may also stretch others.", "The lines are at their harmonic, transverse frequencies. Stability away from Γ wasn't calculated. Intensities are areas, averaged over directions and for a mole of the formula as it's written. A relative one has the largest as 100, and is null where symmetry forbids the line. Only the main shares of the kinetic energy are given.", "The remaining notes are on the crystal's structure and ground state.", "The gap in r²SCAN is typically 20 to 30% too narrow, by our tests."], "values": {"infrared_active_lines": 15, "strongest_line_cm-1": 906, "its_intensity_km_per_mol": 1735, "total_intensity_km_per_mol": 6828, "highest_polar_longitudinal_frequency_cm-1": 996, "lines": [{"frequency_cm-1": 72, "symmetry": "Ag", "relative_intensity": null, "raman_active": true, "kinetic_energy": "Ba 74%, N 25%"}, {"frequency_cm-1": 78, "symmetry": "Ag", "relative_intensity": null, "raman_active": true, "kinetic_energy": "Ba 97%"}, {"frequency_cm-1": 85, "symmetry": "Au", "relative_intensity": 4, "raman_active": false, "kinetic_energy": "Ba 90%"}, {"frequency_cm-1": 89, "symmetry": "Ag", "relative_intensity": null, "raman_active": true, "kinetic_energy": "Ba 97%"}, {"frequency_cm-1": 92, "symmetry": "Au", "relative_intensity": 3, "raman_active": false, "kinetic_energy": "Ba 89%"}, {"frequency_cm-1": 101, "symmetry": "Ag", "relative_intensity": null, "raman_active": true, "kinetic_energy": "Ba 93%"}, {"frequency_cm-1": 109, "symmetry": "Au", "relative_intensity": 18, "raman_active": false, "kinetic_energy": "Ba 42%, N 41%, P 16%"}, {"frequency_cm-1": 121, "symmetry": "Ag", "relative_intensity": null, "raman_active": true, "kinetic_energy": "N 58%, Ba 40%", "motion": "turns P₂N₆ groups"}, {"frequency_cm-1": 124, "symmetry": "Au", "relative_intensity": 9, "raman_active": false, "kinetic_energy": "Ba 73%, N 16%"}, {"frequency_cm-1": 126, "symmetry": "Ag", "relative_intensity": null, "raman_active": true, "kinetic_energy": "Ba 99%"}, {"frequency_cm-1": 135, "symmetry": "Ag", "relative_intensity": null, "raman_active": true, "kinetic_energy": "Ba 94%"}, {"frequency_cm-1": 144, "symmetry": "Au", "relative_intensity": 26, "raman_active": false, "kinetic_energy": "N 44%, Ba 31%, P 25%", "motion": "shifts P₂N₆ groups"}, {"frequency_cm-1": 182, "symmetry": "Au", "relative_intensity": 30, "raman_active": false, "kinetic_energy": "N 41%, Ba 31%, P 28%", "motion": "shifts P₂N₆ groups"}, {"frequency_cm-1": 191, "symmetry": "Ag", "relative_intensity": null, "raman_active": true, "kinetic_energy": "N 76%, P 24%", "motion": "turns P₂N₆ groups"}, {"frequency_cm-1": 252, "symmetry": "Ag", "relative_intensity": null, "raman_active": true, "kinetic_energy": "N 70%, P 27%", "motion": "turns P₂N₆ groups"}, {"frequency_cm-1": 272, "symmetry": "Au", "relative_intensity": 0, "raman_active": false, "kinetic_energy": "N 99%", "motion": "bends P₂N₆ groups"}, {"frequency_cm-1": 282, "symmetry": "Au", "relative_intensity": 14, "raman_active": false, "kinetic_energy": "N 92%", "motion": "bends P₂N₆ groups"}, {"frequency_cm-1": 364, "symmetry": "Ag", "relative_intensity": null, "raman_active": true, "kinetic_energy": "N 97%", "motion": "bends P₂N₆ groups"}, {"frequency_cm-1": 406, "symmetry": "Au", "relative_intensity": 1, "raman_active": false, "kinetic_energy": "N 90%", "motion": "bends P₂N₆ groups"}, {"frequency_cm-1": 409, "symmetry": "Ag", "relative_intensity": null, "raman_active": true, "kinetic_energy": "N 77%, P 23%", "motion": "bends P₂N₆ groups"}, {"frequency_cm-1": 450, "symmetry": "Ag", "relative_intensity": null, "raman_active": true, "kinetic_energy": "N 68%, P 31%", "motion": "bends P₂N₆ groups"}, {"frequency_cm-1": 473, "symmetry": "Ag", "relative_intensity": null, "raman_active": true, "kinetic_energy": "P 70%, N 30%", "motion": "bends P₂N₆ groups"}, {"frequency_cm-1": 508, "symmetry": "Au", "relative_intensity": 34, "raman_active": false, "kinetic_energy": "N 81%, P 19%", "motion": "bends P₂N₆ groups"}, {"frequency_cm-1": 564, "symmetry": "Au", "relative_intensity": 12, "raman_active": false, "kinetic_energy": "N 79%, P 21%", "motion": "bends P₂N₆ groups"}, {"frequency_cm-1": 606, "symmetry": "Ag", "relative_intensity": null, "raman_active": true, "kinetic_energy": "N 69%, P 31%", "motion": "bends P₂N₆ groups"}, {"frequency_cm-1": 615, "symmetry": "Ag", "relative_intensity": null, "raman_active": true, "kinetic_energy": "N 87%", "motion": "stretches P–N antisymmetrically"}, {"frequency_cm-1": 711, "symmetry": "Au", "relative_intensity": 68, "raman_active": false, "kinetic_energy": "N 69%, P 31%", "motion": "stretches P–N"}, {"frequency_cm-1": 751, "symmetry": "Au", "relative_intensity": 39, "raman_active": false, "kinetic_energy": "N 50%, P 50%", "motion": "stretches P–N"}, {"frequency_cm-1": 797, "symmetry": "Ag", "relative_intensity": null, "raman_active": true, "kinetic_energy": "N 97%", "motion": "stretches P–N symmetrically"}, {"frequency_cm-1": 844, "symmetry": "Au", "relative_intensity": 34, "raman_active": false, "kinetic_energy": "N 90%", "motion": "stretches P–N symmetrically"}, {"frequency_cm-1": 892, "symmetry": "Ag", "relative_intensity": null, "raman_active": true, "kinetic_energy": "N 60%, P 40%", "motion": "stretches P–N antisymmetrically"}, {"frequency_cm-1": 906, "symmetry": "Au", "relative_intensity": 100, "raman_active": false, "kinetic_energy": "N 58%, P 42%", "motion": "stretches P–N antisymmetrically"}, {"frequency_cm-1": 922, "symmetry": "Ag", "relative_intensity": null, "raman_active": true, "kinetic_energy": "N 69%, P 31%", "motion": "stretches P–N symmetrically"}]}, "structure": {"cell": {"a": 5.942, "b": 6.208, "c": 6.973, "alpha": 72.72, "beta": 66.41, "gamma": 62.31}, "sites": [["Ba", "2i", 0.0752, 0.1921, 0.1602], ["Ba", "2i", 0.3289, 0.5605, 0.3028], ["P", "2i", 0.3744, 0.0552, 0.6797], ["N", "2i", 0.1817, 0.3365, 0.7266], ["N", "2i", 0.3166, 0.9616, 0.4979], ["N", "2i", 0.3914, 0.8489, 0.887]], "relaxed_in": "r²SCAN", "starting_structure": "a guess, made by putting other elements into another crystal's structure, and relaxing or resizing it with learned potentials"}, "ground_state": {"method": "r²SCAN", "program": "dft", "energy_above_hull_meV_per_atom": 0, "magnetic_order": "none"}, "notes_on_the_results": {"notes": ["The Born charges, as means over directions and each element's atoms, are 2.82 for Ba, 2.96 for P and −2.86 for N. A line's dipole needn't follow from the mean Born charges, since their principal values run from 1.35 to 4.13 for P and from −4.09 to −1.95 for N."]}, "run_times": {"this_property": ["r²SCAN DFPT Γ-point phonons, permittivity and Born charges with their ground state (12 atoms, 80 k-points, further k-points of its own for the field's response): 34 s on 16 vCPUs (AMD EPYC)."]}}